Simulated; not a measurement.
{"formula": "Fr2USe4", "space_group": "I4/mmm", "property": "orbital make-up of the electronic states", "method": {"name": "r²SCAN+rVV10, with Löwdin's projections of the states", "program": "our DFT code", "known_error": "In our tests on 61 crystals, our DFT code and VASP agreed within 0.05 eV on a centre and 1 point on a share nine times in ten, but another choice of orbitals often changes a share by 10 to 60% of itself, and typically moves a centre by 0.1 eV, or by 0.3 for an early metal's d and 0.7 for a metal's p."}, "notes": ["Our DFT code projects the states on free atoms' orbitals, made orthogonal by Löwdin's method, and our own script averages over energy, so counts and shares are approximate.", "A shell's centre is the mean energy of the middle 80% of its filled states, over all its element's atoms, and its marks are the means around their 10% and 90% points. Its count includes its share of the bonds, so a formally empty shell has one too.", "Energies are from the valence-band top, and states are counted down to −12 eV, or −17 for U 6d and Se 4p. A shell may have gaps between its marks, so its centre is a mean and needn't be a level. Weight in a distant band can pull a mark far out, and the centre too.", "In reality the 5f states of U are much changed by spin–orbit coupling and by correlation, which are left out, so their figures are only a rough guide.", "The shares of the highest filled and the lowest empty state are means over any states that are degenerate with them. Those within 0.3 eV can differ, since a flatter band nearby can outweigh that state.", "The rest of the states lies in shells that aren't named, such as most elements' outer s, or in no orbital, as between the atoms. Most metals' empty p shells aren't projected on, so their neighbours' counts and shares take in part of that weight.", "The d shell of U is wide enough to take in part of the neighbours' states, so its weight in the filled states can be too high.", "These states are calculated without spin–orbit coupling, which would split Se 4p, and could mix or swap the make-up of the band edges.", "The remaining notes are on the crystal's structure and ground state.", "Nearly all the compounds of Fr from which the hull is built are copies of like elements' compounds, so a missing competing phase is likelier than usual.", "The ground state's two gaps alone don't show whether spin–orbit coupling has inverted the bands.", "With spin–orbit coupling a gap in r²SCAN+rVV10 is usually too narrow, unless the bands are inverted, so it needn't be nearer the real one than the gap without."], "caution": "The crystal's structure or ground state is in some doubt; see the notes after the results.", "values": {"filled_shells": {"U 6d": {"electrons_per_atom": 3.0, "centre_eV": null, "lower_mark_eV": null, "upper_mark_eV": -1.8}, "U 5f": {"electrons_per_atom": 2.8, "centre_eV": -1.3, "lower_mark_eV": -2.2, "upper_mark_eV": -0.8}, "Se 4p": {"electrons_per_atom": 4.5, "centre_eV": -1.73, "lower_mark_eV": -3.1, "upper_mark_eV": -0.6}}, "shares_within_0.3_eV_of_the_valence_band_top_percent": {"Se 4p": 91, "U 5f": 5, "the rest": 3}, "shares_within_0.3_eV_of_the_conduction_band_bottom_percent": {"U 5f": 95, "Se 4p": 3, "U 6d": 1, "the rest": 1}, "shares_of_the_highest_filled_state_percent": {"Se 4p": 99, "the rest": 1}, "shares_of_the_lowest_empty_state_percent": {"U 5f": 98, "the rest": 2}}, "structure": {"cell": {"a": 5.432, "c": 18.074}, "sites": [["Fr", "4e", 0, 0, 0.3501], ["U", "2a", 0, 0, 0], ["Se", "4c", 0, 0.5, 0], ["Se", "4e", 0, 0, 0.1436]], "relaxed_in": "r²SCAN+rVV10", "starting_structure": "a guess, made by putting other elements into another crystal's structure, with its cell estimated from like compounds, by learned potentials and a fit to DFT's volumes"}, "ground_state": {"method": "r²SCAN+rVV10", "program": "our DFT code", "energy_above_hull_meV_per_atom": 22, "magnetic_order": "none"}, "notes_on_the_results": {"notes": ["Part of U 6d lies far down, among the s bands, which pull its lower mark down to −12.1 eV, and can pull its centre too, which comes out at −4.15 eV, so neither is given as a value.", "The remaining notes are on the crystal's structure and ground state.", "In r²SCAN+rVV10, a gap as narrow as this crystal's is often half the real one, or less."]}, "run_times": {"this_property": ["Our DFT code, r²SCAN+rVV10 single point with density of states (7 atoms, 6×6×6 k-mesh, 11×11×11 k-mesh for the density of states): 26 s on 16 vCPUs (Intel Xeon)."]}}